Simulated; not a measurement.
{"material": "P4/mmm NbRu(101) on F-43m ScNiBi(110)", "family": "metals on semiconductors and insulators", "design": {"substrate": "ScNiBi", "film": "NbRu", "fit": 1}, "method": "One abrupt interface between two stoichiometric slabs in vacuum, at 0 K, with the film strained to the substrate. Indices are on the axes of each space group's standard setting. Each crystal was relaxed beforehand in r²SCAN+rVV10 in VASP. The learned potential PET-MAD ranked its faces and endings, and with D3 chose the arrangement, and but for magnetic metals and some other magnets set the film's thinning and inner displacements and each slab's far face, which DFT holds as they are. r²SCAN+rVV10 in our DFT code (PAW, 480 eV, dipole correction) relaxed up to 6 Å on each side of the interface, and the same atoms of each slab alone, for up to three pairs of endings. The values are those of the pair with the highest work of separation less the cost of its two cuts, which is the potential's less what the bare slabs gain in DFT. Band edges are those of the unstrained bulk crystals in HSE06, plus any spin–orbit shift from r²SCAN in VASP, lined up by the atoms' potentials in each slab's middle, and followed to the interface along any field there.", "check_against_measurements": {"summary": "The barriers were compared with published measurements on 249 pairs, whatever face was measured and with a pair's two barriers related by its measured gap, and were 0.45 eV off for electrons and 0.53 for holes (root mean square), with the largest misses on wide gaps. Their differences between two substrates under one metal beat predicting none, though for electrons only narrowly without the gaps of over 5 eV, but those between two metals on one substrate didn't: they were 0.44 eV off against 0.38, though 70% of those measured at 0.2 eV or more had the right sign. The works were compared with those of 62 pairs, mostly from liquid drops on ceramics or glass and then raised by 28% (the median by which the solid metals' calculated surface energies exceed their liquids' measured surface tensions), and were 0.76 J/m² too high on average, most of all on nitrides, SiC and diamond, and their differences were worse than predicting none (1.04 against 0.54 J/m²). The dipole is unchecked. Where two metals' barriers were calculated to differ by 0.65 eV or more, the measured difference was typically a third of that, so a ranking of metals is the calculation's, and may not hold in real contacts. The 25 electron barriers that were calculated at 0.6 eV or less, with 1.5 eV or more for holes, were 0.5 eV too low on average. About a fifth of the library was added after this comparison: most of its magnets, ordered alloys and semimetals, every crystal of over 24 atoms, and those with Pr, Nd or a noble gas. Eleven electron barriers with those metals, seven of them Cr's, were then 0.77 eV off, or 0.43 without Cr on BN, which was 2.2 eV too low. Three more were stopped unfinished.", "properties": {"electron barrier": {"bar": "missed, with an error in a change of substrate of 0.63 eV, against a bar of 0.40 and 1.31 for predicting no change", "least_change_taken_as_resolved": "0.65 eV"}, "hole barrier": {"bar": "missed, with an error in a change of substrate of 0.80 eV, against a bar of 0.40 and 1.71 for predicting no change", "least_change_taken_as_resolved": "0.8 eV"}}, "failed": {"a barrier's change between two metals on one substrate": "an error of 0.44 eV, against a bar of 0.40 and 0.38 for predicting no change", "work of separation": "an error in a change of 1.04 J/m², against a bar of 0.45 and 0.54 for predicting no change"}}, "known_limit": "Against measurements of liquid metals on crystals with a gap, this method's works of separation did worse than predicting no change. They are those of ideal, clean faces, and can be many times the measured ones, above all on diamond, SiC and nitrides. Our DFT code often warns that a k-mesh, which is shifted off Γ, lacks the crystal's symmetry. For 107 bulk crystals with that warning, the HSE06 gaps were within 0.1 eV of VASP's. Its effect on the slabs is untested.", "warnings": ["Spin–orbit coupling may close or invert ScNiBi's gap, which these edges don't allow for, so they may be out by a few tenths of an eV.", "Nothing tests how far the two crystals would react in time, or whether this interface could be grown. Other faces, endings or oxygen contents can give very different values."], "caution": "Some of these results are doubtful; see the notes after them.", "substrate": {"formula": "ScNiBi", "space_group": "F-43m", "lattice_lengths_A": [6.195, 6.195, 6.195], "face": "(110)", "cells_in_the_ending": 1, "outer_planes_before_relaxing": "ScNiBi, ScNiBi at 2.2 Å", "on_the_relaxed_bare_face": "each element's outermost atom lies at a depth of 0.0 Å for Bi, 0.3 Å for Sc and 0.4 Å for Ni", "hse06_gap_eV": 0.2, "r2scan_rvv10_gap_without_spin_orbit_coupling_eV": 0.26, "spin_orbit_coupling_included": true, "bare_ionisation_energy_eV": 3.84, "bare_electron_affinity_eV": 3.63}, "film": {"formula": "NbRu", "space_group": "P4/mmm", "lattice_lengths_A": [3.039, 3.039, 3.399], "face": "(101)", "cells_in_the_ending": 1, "outer_planes_before_relaxing": "NbRu, NbRu at 2.3 Å", "on_the_relaxed_bare_face": "each element's outermost atom lies at a depth of 0.0 Å for Nb and 0.3 Å for Ru", "note": "The lattice lengths are the unstrained crystal's, and the bare levels the strained film's.", "bare_work_function_eV": 4.61}, "fit": "2 cells of NbRu(101) on 1 of ScNiBi(110), with [10-1] along [1-10], in 27.1 Å² and 57 atoms; the film is strained by +1.9% and −3.9% in the plane and +1.5% along its normal", "values": {"electron_barrier_eV": 0.02, "hole_barrier_eV": 0.19, "work_of_separation_J_per_m2": 3.25, "shortest_distance_across_A": 2.57, "interface_dipole_eV": 0.96}, "standard_errors": {"electron_barrier_eV": 0.2, "hole_barrier_eV": 0.2, "interface_dipole_eV": 0.2}, "definitions": {"electron_barrier_eV": "The substrate's conduction edge less the Fermi level.", "hole_barrier_eV": "The Fermi level less the substrate's valence edge.", "work_of_separation_J_per_m2": "The energy to part the interface into two relaxed slabs, with the film still strained.", "shortest_distance_across_A": "The shortest distance between an atom of the substrate and one of the film.", "interface_dipole_eV": "How far joining raises the film's levels against the substrate's, from where a common vacuum level puts them.", "standard_errors": "Rough allowances for tied endings, a field in a slab, charge in r²SCAN's bands or a semimetal's gap on the k-mesh. They aren't statistical, and leave out the method's own error."}, "search": ["the learned potential PET-MAD, with D3's dispersion, relaxed 32 placings, and has a work of separation of 3.36 J/m² for this one", "ScNiBi ends, before relaxing and in one cell of its face, in ScNiBi, ScNiBi at 2.2 Å", "NbRu ends, before relaxing and in one cell of its face, in NbRu, NbRu at 2.3 Å"], "other_endings": [], "bonding": "shortest distance across 2.57 Å (Nb–Ni, the film's atom first); contacts within 1.17 times their covalent radii and 0.7 Å of both atoms' shortest: Nb–Ni 7.4 per nm² at 2.57–2.65 Å, Ru–Sc 7.4 per nm² at 2.79–2.80 Å, Ru–Bi 7.4 per nm² at 2.84–2.94 Å, Ru–Ni 7.4 per nm² at 3.05–3.10 Å, Nb–Bi 7.4 per nm² at 3.17–3.19 Å, Nb–Sc 7.4 per nm² at 3.18–3.20 Å", "structure": {"cell_A": [[4.381, 0.0, 0.0], [0.0, 6.195, 0.0], [0.0, 0.0, 50.4]], "symbols": "Sc Ni Bi Sc Ni Bi Sc Ni Bi Sc Ni Bi Sc Ni Bi Sc Ni Bi Sc Ni Bi Sc Ni Bi Sc Ni Bi Sc Ni Bi Sc Ni Bi Nb Ru Nb Ru Nb Ru Nb Ru Nb Ru Nb Ru Nb Ru Nb Ru Nb Ru Nb Ru Nb Ru Nb Ru", "substrate_atoms": 33, "positions_from_the_learned_potential_A": [[4.38, 0.11, 7.59], [2.19, 1.65, 7.66], [0.0, 3.16, 7.28], [2.19, 3.09, 9.6], [0.0, 4.64, 9.65], [2.19, 6.18, 9.68], [0.0, 0.0, 11.85], [2.19, 1.55, 11.85], [0.0, 3.1, 11.84], [2.19, 3.1, 14.02], [0.0, 4.65, 14.02], [2.19, 0.0, 14.02], [4.38, 0.0, 16.21], [2.19, 1.55, 16.21], [0.0, 3.1, 16.21], [2.19, 3.1, 18.4], [4.38, 4.65, 18.4], [2.19, 0.0, 18.4], [0.0, 0.0, 20.59], [2.19, 1.55, 20.59], [4.38, 3.1, 20.59], [2.19, 3.1, 22.78], [0.0, 4.65, 22.78], [2.19, 0.0, 22.78], [0.0, 6.19, 24.97], [2.19, 1.55, 24.97], [4.38, 3.08, 24.94], [2.19, 3.11, 27.1], [4.38, 4.66, 27.07], [2.19, 0.02, 27.19], [4.38, 6.12, 29.34], [2.19, 1.47, 29.54], [4.38, 3.08, 29.25], [0.65, 3.04, 43.12], [2.85, 4.59, 42.89], [2.84, 3.04, 40.77], [0.65, 4.59, 40.86], [0.6, 3.04, 38.51], [2.79, 4.59, 38.51], [2.72, 3.04, 36.14], [0.56, 4.59, 36.36], [0.04, 3.04, 34.01], [2.2, 4.57, 33.79], [2.2, 3.1, 31.49], [4.38, 4.58, 31.72], [0.65, 6.14, 43.12], [2.85, 1.49, 42.89], [2.84, 6.14, 40.77], [0.65, 1.5, 40.86], [0.6, 6.14, 38.51], [2.79, 1.49, 38.51], [2.72, 6.14, 36.12], [0.58, 1.5, 36.36], [0.05, 6.15, 34.02], [2.19, 1.53, 33.7], [2.2, 6.12, 31.66], [4.38, 1.45, 31.71]], "relaxed_positions_A": [[4.38, 0.11, 7.59], [2.19, 1.65, 7.66], [0.0, 3.16, 7.28], [2.19, 3.09, 9.6], [0.0, 4.64, 9.65], [2.19, 6.18, 9.68], [0.0, 0.0, 11.85], [2.19, 1.55, 11.85], [0.0, 3.1, 11.84], [2.19, 3.1, 14.02], [0.0, 4.65, 14.02], [2.19, 0.0, 14.02], [4.38, 0.0, 16.21], [2.19, 1.55, 16.21], [0.0, 3.1, 16.21], [2.19, 3.1, 18.4], [4.38, 4.65, 18.4], [2.19, 0.0, 18.4], [0.0, 0.0, 20.59], [2.19, 1.55, 20.59], [4.38, 3.1, 20.59], [2.19, 3.1, 22.78], [0.0, 4.65, 22.78], [2.19, 0.0, 22.78], [0.0, 6.2, 24.97], [2.19, 1.55, 24.98], [4.38, 3.09, 24.95], [2.19, 3.12, 27.13], [4.38, 4.65, 27.1], [2.19, 0.01, 27.18], [4.38, 6.13, 29.36], [2.19, 1.47, 29.55], [4.38, 3.09, 29.26], [0.66, 3.02, 43.14], [2.86, 4.57, 42.9], [2.85, 3.02, 40.79], [0.67, 4.57, 40.87], [0.62, 3.02, 38.53], [2.81, 4.57, 38.53], [2.73, 3.02, 36.08], [0.57, 4.57, 36.42], [0.05, 3.02, 34.05], [2.19, 4.56, 33.79], [2.17, 3.05, 31.57], [4.35, 4.56, 31.69], [0.66, 6.12, 43.14], [2.86, 1.47, 42.9], [2.85, 6.12, 40.79], [0.67, 1.48, 40.87], [0.62, 6.12, 38.53], [2.81, 1.47, 38.53], [2.72, 6.12, 36.09], [0.58, 1.47, 36.41], [0.05, 6.13, 34.06], [2.19, 1.49, 33.73], [2.18, 6.1, 31.68], [4.35, 1.44, 31.7]], "largest_force_eV_per_A": 0.037}, "notes_on_the_results": {"warnings": ["The Fermi level has reached r²SCAN's own conduction band, whose carriers hold it back, so the barriers are less sure. The edges are read just behind the relaxed atoms."]}, "run_times": ["structure search with the learned potential PET-MAD and D3 (57 atoms): 66 s on 16 vCPUs (AMD EPYC).", "r²SCAN+rVV10 potentials and edges of a bulk crystal in our DFT code (3 atoms): 10 s on 16 vCPUs (AMD EPYC).", "HSE06 band edges of a bulk crystal in our DFT code (3 atoms): 7 s on 16 vCPUs (AMD EPYC).", "r²SCAN+rVV10 relaxation of a slab in our DFT code, 3 runs (24 to 57 atoms): 62 to 222 s each on 16 vCPUs (AMD EPYC, Intel Xeon).", "r²SCAN+rVV10 single point of a slab in our DFT code, 3 runs (24 to 57 atoms): 45 to 259 s each on 16 vCPUs (AMD EPYC, Intel Xeon)."]}